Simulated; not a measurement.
{"reaction": "MoO2(acac)2 + NH3 → MoO(acac)2(NH2)(OH)", "what": "Addition in the gas: the H–NH2 bond of NH3 adds across Mo=O, with NH2 going to Mo.", "abbreviations": {"acac": "acetylacetonate, C5H7O2"}, "about": "One reaction of two uncharged molecules in the gas. The first is a precursor for atomic layer or chemical vapour deposition, a fragment of one or the product of its earlier exchanges, and the other a co-reactant, etchant, by-product or radical that it may meet. Such reactions run where doses overlap, and are only analogues of those on a surface. The reaction was listed by rule, so the same pair may react faster in another way, and its molecules may never have been made. Each is taken as a monomer, though some, such as BH3 and many of Al's, dimerise. Formulas show which atoms are joined, and no multiple bonds.", "method": {"program": "PySCF 2.15.1, in Gaussian basis sets with density fitting. Elements beyond Kr have scalar-relativistic core potentials, and lighter ones no relativity.", "search": "The learned potential OrbMol-v2 searched each molecule's shapes, conformers and spins. It sought the path from random guesses with the bonds half made, and by drawing the free molecules together, and followed each saddle down on both sides. Isomers of one complex are taken to interconvert freely.", "structures": "The lowest few forms of each molecule and the lowest path's saddles were relaxed in ωB97X-D3(BJ), in def2-TZVP with def2-SVP on C and H. So were that path's intermediates, and the reactants' complex and the deepest one where the potential binds them by over 34 kJ/mol, in one whole spin. That functional also gave the harmonic vibrations (by finite differences), the dipoles, the Mayer bond orders and the Hirshfeld charges, whose free atoms are spherical, spin-restricted Hartree–Fock ones.", "energies": "Single points on those structures in def2-TZVPD, with no counterpoise correction. ωB97M-V is the main method, and each molecule has the spin that is lowest in it. Open shells are unrestricted, and so is a singlet saddle, pair's complex or molecule with a partly filled d shell, where ωB97X-D3(BJ) finds that lower. Those states were tested for stability only in that functional, from which the others start. The d⁰ molecules of Cr, Ru and Os were tested too, unless a doubt says otherwise, but are taken as open shells only where all four functionals prefer that by 8 kJ/mol or more, since exact exchange favours it. Other singlet molecules are restricted and untested. r²SCAN has no exact exchange, and usually puts barriers too low. Spin–orbit coupling is left out, but for the levels of free O, OH and halogen atoms, which are from separate first-order PBE0 runs in our DFT code.", "thermal_terms": "Ideal gases at 1 bar, of rigid rotors with unscaled harmonic vibrations, each in one conformer. The entropy of modes under about 100 cm⁻¹ is damped by Grimme's formula. All the methods share these terms.", "rates": "Transition-state theory from the free reactants over each saddle, with Eckart's tunnelling. That is in series with their meeting, as hard spheres 5 Å across, and with the products' parting, by detailed balance with such a meeting (or for a single product, with its falling apart at kT/h). They're forward rates, in the limit of high pressure, with any complex in a steady state. An error of 10 kJ/mol changes one eightfold at 300 °C. The shared entropies' error can be tenfold too, and isn't in the spread."}, "known_errors": ["Against measurements on small molecules, ωB97M-V missed three of our five marks. Its reaction enthalpies are off by 7 kJ/mol on average (8%) in 27 cases with no transition metal, which passed, and by 20 (24%) in 14 with one, which missed. Its 16 rates of abstraction are off threefold on average, which passed. Its 12 other rates are off twentyfold, and their changes between like cases by 106%, which missed. The worst are its only two of transition metals: Ti(NMe2)4 with NH3 is ten million times too slow, for no known reason, and Fe(CO)4 with H2, which changes spin, 20,000 times too fast. Its 20 activation energies are off by 7 kJ/mol (42%), which missed. In that order CCSD(T), which lacks that Ti case, is off by 6%, 16%, elevenfold, eightfold and 21%. Four more cases have no calculated rate. Nearly all the rates are of silanes and germanes, and none is of Mo, W, Ru, Rh or Ir, nor of an exchange between centres, a silylation, an addition to an oxo or a transfer of O.", "In 47 random cases with a rate, most of them small, a separate search from other random starts gave one over ten times higher in 1 (2%), by 300,000 times, and over ten times lower in 2.", "DFT refines only the potential's lowest saddle for a stage, unless that fails. "], "molecules": {"MoO2(acac)2": {"spin": "singlet", "charges_e": ["Mo +0.93"], "dipole_D": 7.13, "symmetry_number": 2}, "NH3": {"spin": "singlet", "reacting_bonds": ["H–N 1.01 Å, order 1.00"], "dipole_D": 1.7, "symmetry_number": 3}, "MoO(acac)2(NH2)(OH)": {"search": "This form is from a further search, which started from a like molecule's form. It's 15 kJ/mol under the first search's in ωB97M-V, from which the path was sought.", "spin": "singlet", "reacting_bonds": ["Mo–N 1.92 Å, order 1.27", "H–O 1.01 Å, order 0.87"], "charges_e": ["Mo +0.96"], "dipole_D": 6.85, "symmetry_number": 1}}, "the_parted_bond_in_the_product": "H–N 3.61 Å, order 0.00", "reaction_enthalpy_at_298_K_kJ_mol": {"ωB97M-V": 52.5, "PW6B95-D3(BJ)": 49.4, "PBE0-D3(BJ)": 42.4, "r²SCAN-D4": 41.5, "range": "11.0 kJ/mol, 24% of their mean size", "signs": "agree"}, "of_which_zero_point_kJ_mol": 5.1, "reaction_entropy_at_298_K_J_mol_K": -150.9, "ωB97M-V_reaction_free_energy_at_1_bar_kJ_mol": {"100 °C": 108.9, "200 °C": 124.0, "300 °C": 138.9, "400 °C": 153.5}, "paths": [{"whole_spin": "singlet", "tries": 184, "path": "The lowest found. A lower one may exist.", "stages": [{"saddle_between": "the reactants' complex and the product, by descents on the potential, whose saddle is like this one", "imaginary_mode_cm-1": "1364i", "enthalpy_over_the_free_reactants_at_298_K_kJ_mol": {"ωB97M-V": 133.8, "PW6B95-D3(BJ)": 134.8, "PBE0-D3(BJ)": 127.1, "r²SCAN-D4": 111.6, "range": "23.2 kJ/mol, 18% of their mean size", "signs": "agree"}, "of_which_zero_point_kJ_mol": -0.8, "entropy_at_298_K_J_mol_K": -161.9, "parting": ["H–N 1.33 Å, order 0.38"], "forming": ["Mo–N 2.20 Å, order 0.80", "H–O 1.15 Å, order 0.56"], "charge_on_the_first_reactants_atoms_e": -0.02, "structure_Å": "Mo 0.00 0.00 0.00; C 1.84 -1.10 -3.85; H 1.11 -0.65 -4.55; H 2.29 -1.99 -4.30; H 2.62 -0.34 -3.66; C 1.14 -1.40 -2.55; O 0.58 -0.40 -1.99; C 1.10 -2.70 -2.04; H 1.59 -3.51 -2.57; C 0.23 -2.98 -0.96; C -0.08 -4.40 -0.57; H 0.21 -4.54 0.48; H -1.16 -4.56 -0.64; H 0.45 -5.13 -1.20; O -0.37 -2.09 -0.29; C 2.19 3.26 -2.05; H 1.62 3.15 -2.99; H 1.74 4.10 -1.49; H 3.24 3.50 -2.28; C 2.05 1.99 -1.26; O 0.87 1.76 -0.84; C 3.18 1.17 -1.04; H 4.13 1.50 -1.45; C 3.14 -0.01 -0.29; C 4.38 -0.83 -0.09; H 4.22 -1.82 -0.54; H 4.55 -0.98 0.99; H 5.27 -0.37 -0.54; O 2.09 -0.46 0.27; O -1.47 0.60 -0.47; O -0.33 -0.71 1.63; N 0.29 1.48 1.60; H 1.25 1.79 1.65; H -0.30 2.30 1.48; H -0.10 0.32 2.11"}]}], "rates": {"°C": [100, 200, 300, 400], "log10_rate_constant_cm3_per_molecule_and_s": {"ωB97M-V": [-33.0, -29.1, -26.5, -24.6], "PW6B95-D3(BJ)": [-33.1, -29.2, -26.6, -24.7], "PBE0-D3(BJ)": [-32.0, -28.3, -25.9, -24.1], "r²SCAN-D4": [-29.9, -26.6, -24.4, -22.9], "range": [3.2, 2.6, 2.2, 1.8]}, "ωB97M-V_log10_chance_per_collision": [-23.7, -19.9, -17.3, -15.4], "ωB97M-V_limited_at_300_°C_by": "a saddle", "ωB97M-V_tunnelling_factor_at_the_highest_saddle": [4.3, 2.3, 1.7, 1.5]}, "doubts": ["A single product has to lose its energy in collisions, so at a reactor's low pressure the rate can be far lower, or the product may fall apart in another way."], "run_times": ["search over shapes, conformers and spins, with the learned potential OrbMol-v2, 2 runs (31 to 35 atoms): 189 to 323 s each on 16 vCPUs (AMD EPYC).", "ωB97X-D3(BJ) relaxations and vibrations, and single points in four functionals, in PySCF, 3 runs (31 to 35 atoms): 3,719 to 8,870 s each on 32 vCPUs (AMD EPYC, Intel Xeon).", "search over shapes, conformers and spins, with the learned potential OrbMol-v2 (4 atoms): 12 s on 4 vCPUs (AMD EPYC).", "ωB97X-D3(BJ) relaxations and vibrations, and single points in four functionals, in PySCF (4 atoms): 16 s on 4 vCPUs (AMD EPYC).", "search for a reaction's path, with the learned potential OrbMol-v2, 2 runs (35 atoms): 1,988 to 3,208 s each on 16 vCPUs (AMD EPYC).", "ωB97X-D3(BJ) saddle search and vibrations, and single points in four functionals, in PySCF (35 atoms): 6,396 s on 32 vCPUs (AMD EPYC)."]}